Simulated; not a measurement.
{"formula": "Y5Sn3Ge", "space_group": "P6_3/mcm", "property": "plasma frequency and Fermi velocity", "method": {"name": "r²SCAN", "program": "The DFT code and BoltzTraP2 26.3.1", "known_error": "In our tests on 28 metals, its plasma frequencies missed the measured ones by 13% in the median and were mostly too high, most of all in the magnets Fe and FeSn, at 1.7 and 2.6 times the measured."}, "notes": ["BoltzTraP2 interpolated the bands from 660 irreducible k-points. The sums over the Fermi surface are at 300 K, without spin–orbit coupling. The plasma frequency is Drude's, unscreened. All electrons are taken to have one mean free path λ, which isn't calculated. Correlations that make electrons heavier are left out."], "structure": {"cell": {"a": 9.201, "c": 6.567}, "sites": [["Y", "4d", "1/3", "2/3", 0], ["Y", "6g", 0.2525, 0, 0.25], ["Sn", "6g", 0.6055, 0, 0.25], ["Ge", "2b", 0, 0, 0]], "relaxed_in": "r²SCAN", "starting_structure": "a guess, made by putting other elements into another crystal's structure, and relaxing or resizing it with learned potentials"}, "values": {"plasma_frequency_eV": 1.64, "rms_fermi_velocity_1e5_m_per_s": 2.42, "resistivity_times_mean_free_path_1e-16_ohm_m2": 47.3, "lowest_plasma_frequency_eV": 1.47, "highest_plasma_frequency_eV": 1.92, "resistivity_times_mean_free_path_along_best_axis_1e-16_ohm_m2": 34.2, "resistivity_times_mean_free_path_along_worst_axis_1e-16_ohm_m2": 58.5}, "ground_state": {"method": "r²SCAN", "program": "dft", "energy_above_hull_meV_per_atom": 13, "magnetic_order": "none"}, "notes_on_the_results": {"notes": ["The plasma frequency is 1.47 eV in the ab plane and 1.92 along c, with a root mean square of 1.64. On their own k-mesh, these sums have 0.47 states per eV and atom at the Fermi level.", "The resistivity times λ is 58.5 × 10⁻¹⁶ Ω m² in the ab plane and 34.2 along c, with a harmonic mean of 47.3."]}, "run_times": {"this_property": ["r²SCAN single point with band energies, 9 runs (18 atoms, 150 k-points): from 12 s (bands at 20 k-points) to 82 s (bands at 660 k-points) on 16 vCPUs (AMD EPYC), summing to 5.5 min.", "BoltzTraP2, band interpolation and Boltzmann transport, 5 runs (18 atoms): from 3 s (9 bands, 20 irreducible k-points) to 11 s (10 bands, 660 irreducible k-points) on 4 vCPUs (Intel Xeon), summing to 24 s.", "Together these used 90 vCPU-minutes."]}}